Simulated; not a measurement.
{"material": "P2/c ScNbO₄(010) on P2₁ HfZrO₄(001) [ferroelectric hafnia (100)]", "family": "junctions of semiconductors and insulators", "design": {"substrate": "HfZrO4 P2_1", "film": "ScNbO4", "fit": 1}, "method": "One abrupt interface between two stoichiometric slabs in vacuum, at 0 K, with the film strained to the substrate. Indices are on the axes of each space group's standard setting. Each crystal was relaxed beforehand in r²SCAN+rVV10 in VASP. The learned potential PET-MAD ranked its faces and endings, and with D3 chose the arrangement, and but for magnetic metals and some other magnets set the film's thinning and inner displacements and each slab's far face, which DFT holds as they are. r²SCAN+rVV10 in our DFT code (PAW, 480 eV, dipole correction) relaxed up to 6 Å on each side of the interface, and the same atoms of each slab alone, for up to three pairs of endings. The values are those of the pair with the highest work of separation less the cost of its two cuts, which is the potential's less what the bare slabs gain in DFT. Band edges are those of the unstrained bulk crystals in HSE06, plus any spin–orbit shift from r²SCAN in VASP, lined up by the atoms' potentials in each slab's middle, and followed to the interface along any field there.", "check_against_measurements": {"summary": "The valence offsets were compared with published measurements on 103 pairs, whatever face was measured, and the conduction offsets on 40, many of them derived from measured gaps. They were 0.91 and 0.93 eV off (root mean square). Half of the valence offsets were within 0.38 eV, but 19 missed by over 1 eV, and the worst by 3.9 eV. Sorted afterwards, those with a face that is said to be made neutral by a partly filled plane, or with a warning of a field, did no better than predicting no change, and those with a gap of over 6 eV were about 1.2 eV off. The work and the dipole are unchecked. About a fifth of the library was added after this comparison: most of its magnets, ordered alloys and semimetals, every crystal of over 24 atoms, and those with Pr, Nd or a noble gas.", "properties": {"valence offset": {"bar": "missed, with a mean error in a change of 0.92 eV, against a bar of 0.35 and 1.76 for predicting no change", "least_change_taken_as_resolved": "0.95 eV"}, "conduction offset": {"bar": "missed, with a mean error in a change of 0.70 eV, against a bar of 0.35 and 1.42 for predicting no change", "least_change_taken_as_resolved": "0.95 eV"}}}, "warnings": ["Under this face, HfZrO₄'s ordered cell has planes with unlike shares of Hf and Zr, where a random alloy's are alike. So its bare levels and the values belong to this ordering and ending, and needn't be the alloy's.", "HfZrO₄ is a small ordered cell, which stands for a crystal whose mixed atoms are usually disordered. Its gap and band edges may differ from a random one's by a few tenths of an eV.", "Nothing tests how far the two crystals would react in time, or whether this interface could be grown. Other faces, endings or oxygen contents can give very different values."], "caution": "Some of these results are doubtful; see the notes after them.", "substrate": {"formula": "HfZrO4", "space_group": "P2_1", "lattice_lengths_A": [5.039, 5.06, 5.247], "face": "(001)", "cells_in_the_ending": 1, "outer_planes_before_relaxing": "O, O at 0.5 Å, Hf at 1.0 Å, Hf at 1.4 Å (the cut goes through a plane of O₂, and leaves it partly filled, with O)", "on_the_relaxed_bare_face": "each element's outermost atom lies at a depth of 0.0 Å for O, 0.9 Å for Hf and 3.5 Å for Zr", "hse06_gap_eV": 5.72, "r2scan_rvv10_gap_without_spin_orbit_coupling_eV": 4.6, "spin_orbit_coupling_included": true, "bare_ionisation_energy_eV": 8.74, "bare_electron_affinity_eV": 3.02}, "film": {"formula": "ScNbO4", "space_group": "P2/c", "lattice_lengths_A": [4.818, 5.673, 5.089], "face": "(010)", "cells_in_the_ending": 1, "outer_planes_before_relaxing": "O₂, Sc at 0.4 Å, Nb at 1.2 Å, O₂ at 1.6 Å", "on_the_relaxed_bare_face": "each element's outermost atom lies at a depth of 0.0 Å for O, 0.6 Å for Sc and 1.0 Å for Nb", "note": "The lattice lengths are the unstrained crystal's, and the bare levels the strained film's.", "hse06_gap_eV": 5.14, "r2scan_rvv10_gap_without_spin_orbit_coupling_eV": 4.0, "spin_orbit_coupling_included": true, "bare_ionisation_energy_eV": 8.09, "bare_electron_affinity_eV": 2.96}, "fit": "1 cell of ScNbO₄(010) on 1 of HfZrO₄(001), with [100] along [100], in 25.5 Å² and 96 atoms; the film is strained by +4.8% and −0.7% in the plane and −2.2% along its normal", "values": {"valence_offset_eV": 0.08, "conduction_offset_eV": -0.5, "work_of_separation_J_per_m2": 2.81, "shortest_distance_across_A": 2.13, "interface_dipole_eV": -0.56, "alignment": "between types I and II, as the two valence edges are nearly level"}, "standard_errors": {"work_of_separation_J_per_m2": 0.04, "valence_offset_eV": 0.05, "conduction_offset_eV": 0.05, "interface_dipole_eV": 0.03}, "definitions": {"valence_offset_eV": "The film's valence edge less the substrate's.", "conduction_offset_eV": "The film's conduction edge less the substrate's.", "work_of_separation_J_per_m2": "The energy to part the interface into two relaxed slabs, with the film still strained.", "shortest_distance_across_A": "The shortest distance between an atom of the substrate and one of the film.", "interface_dipole_eV": "How far joining raises the film's levels against the substrate's, from where a common vacuum level puts them.", "standard_errors": "Rough allowances for tied endings, a field in a slab, charge in r²SCAN's bands or a semimetal's gap on the k-mesh. They aren't statistical, and leave out the method's own error."}, "search": ["the learned potential PET-MAD, with D3's dispersion, relaxed 32 placings of 2 pairs of endings, and has a work of separation of 2.77 J/m² for this one", "HfZrO₄ ends, before relaxing and in one cell of its face, in O, O at 0.5 Å, Hf at 1.0 Å, Hf at 1.4 Å (the cut goes through a plane of O₂, and leaves it partly filled, with O)", "ScNbO₄ ends, before relaxing and in one cell of its face, in O₂, Sc at 0.4 Å, Nb at 1.2 Å, O₂ at 1.6 Å", "HfZrO₄'s indices are on its ordered cell's axes, and its (001) is the (100) face of its parent ferroelectric hafnia"], "other_endings": ["in the same DFT with HfZrO₄ ending in O, O at 0.5 Å, Zr at 1.1 Å, Zr at 1.4 Å (the cut goes through a plane of O₂, and leaves it partly filled, with O), which ranks 0.07 J/m² behind: valence offset −0.02 eV, conduction offset −0.61 eV, dipole −0.51 eV and work of separation 2.73 J/m², with a bare ionisation energy of 8.58 eV for HfZrO₄ and Sc–O nearest across (its joined cell's furthest atom, of O, moved 0.68 Å)", "another pair of endings ties with the first, in this ranking or in the potential's alone, so its values could have come first"], "bonding": "shortest distance across 2.13 Å (Sc–O, the film's atom first); contacts within 1.17 times their covalent radii and 0.7 Å of both atoms' shortest: Sc–O 7.8 per nm² at 2.13–2.23 Å, O–Hf 11.8 per nm² at 2.21–2.44 Å, Nb–O 3.9 per nm² at 2.27 Å", "structure": {"cell_A": [[5.039, 0.0, 0.0], [0.0, 5.06, 0.0], [0.0, 0.0, 56.0]], "symbols": "O O Zr Zr O O O O Hf Hf O O O O Zr Zr O O O O Hf Hf O O O O Zr Zr O O O O Hf Hf O O O O Zr Zr O O O O Hf Hf O O O O Sc Nb O O O O Nb Sc O O O O Sc Nb O O O O Nb Sc O O O O Sc Nb O O O O Nb Sc O O O O Sc Nb O O O O Nb Sc O O", "substrate_atoms": 48, "positions_from_the_learned_potential_A": [[5.01, 1.25, 6.95], [2.55, 3.94, 7.12], [3.82, 2.53, 7.91], [1.22, 0.05, 8.06], [2.29, 1.61, 8.76], [4.96, 3.79, 9.03], [4.92, 1.27, 9.55], [2.31, 4.19, 9.88], [1.2, 2.53, 10.48], [3.86, 0.02, 10.8], [2.83, 1.75, 11.38], [0.19, 3.79, 11.79], [0.18, 1.27, 12.1], [2.89, 4.36, 12.59], [3.86, 2.51, 13.12], [1.18, 5.04, 13.45], [2.14, 1.83, 13.98], [4.84, 3.78, 14.52], [4.83, 1.25, 14.69], [2.17, 4.34, 15.22], [1.16, 2.52, 15.74], [3.87, 5.05, 16.08], [2.86, 1.8, 16.6], [0.2, 3.78, 17.12], [0.19, 1.25, 17.29], [2.9, 4.36, 17.84], [3.86, 2.51, 18.37], [1.18, 5.04, 18.7], [2.14, 1.83, 19.23], [4.84, 3.78, 19.77], [4.83, 1.25, 19.94], [2.17, 4.34, 20.47], [1.16, 2.52, 20.99], [3.87, 5.05, 21.32], [2.86, 1.8, 21.85], [0.2, 3.78, 22.36], [0.18, 1.25, 22.57], [2.88, 4.33, 23.08], [3.86, 2.52, 23.63], [1.18, 5.03, 23.94], [2.17, 1.78, 24.5], [4.87, 3.78, 24.98], [4.88, 1.24, 25.28], [2.21, 4.27, 25.69], [1.2, 2.52, 26.27], [3.85, 5.05, 26.58], [2.85, 1.74, 27.12], [0.1, 3.73, 27.56], [0.23, 3.19, 49.05], [2.63, 1.19, 49.05], [3.95, 4.73, 48.41], [1.43, 2.19, 48.04], [0.31, 0.67, 47.46], [2.56, 3.72, 47.47], [2.54, 1.19, 46.33], [0.34, 3.18, 46.33], [1.44, 4.72, 45.8], [3.96, 2.19, 45.19], [2.77, 3.9, 44.74], [0.12, 0.48, 44.73], [0.11, 2.99, 43.52], [2.77, 1.38, 43.51], [3.96, 4.72, 43.1], [1.44, 2.19, 42.43], [0.36, 0.61, 41.94], [2.52, 3.76, 41.95], [2.52, 1.23, 40.79], [0.36, 3.14, 40.79], [1.44, 4.72, 40.3], [3.96, 2.19, 39.63], [2.77, 3.91, 39.22], [0.12, 0.46, 39.21], [0.11, 2.99, 37.97], [2.77, 1.38, 37.97], [3.96, 4.72, 37.55], [1.44, 2.19, 36.88], [0.36, 0.61, 36.4], [2.52, 3.76, 36.4], [2.52, 1.23, 35.24], [0.36, 3.14, 35.24], [1.44, 4.72, 34.75], [3.96, 2.19, 34.09], [2.77, 3.91, 33.67], [0.12, 0.46, 33.67], [0.13, 3.03, 32.56], [2.78, 1.39, 32.44], [4.05, 4.7, 31.96], [1.5, 2.32, 31.44], [0.2, 0.91, 30.79], [2.46, 3.88, 30.88], [2.32, 1.43, 29.76], [0.1, 3.58, 30.06], [1.14, 4.95, 29.2], [3.79, 2.54, 28.84], [2.68, 4.26, 28.3], [0.19, 1.13, 28.01]], "relaxed_positions_A": [[5.01, 1.25, 6.95], [2.55, 3.94, 7.12], [3.82, 2.53, 7.91], [1.22, 0.05, 8.06], [2.29, 1.61, 8.76], [4.96, 3.79, 9.03], [4.92, 1.27, 9.55], [2.31, 4.19, 9.88], [1.2, 2.53, 10.48], [3.86, 0.02, 10.8], [2.83, 1.75, 11.38], [0.19, 3.79, 11.79], [0.18, 1.27, 12.1], [2.89, 4.36, 12.59], [3.86, 2.51, 13.12], [1.18, 5.04, 13.45], [2.14, 1.83, 13.98], [4.84, 3.78, 14.52], [4.83, 1.25, 14.69], [2.17, 4.34, 15.22], [1.16, 2.52, 15.74], [3.87, 5.05, 16.08], [2.86, 1.8, 16.6], [0.2, 3.78, 17.12], [0.19, 1.25, 17.29], [2.9, 4.36, 17.84], [3.86, 2.51, 18.37], [1.18, 5.04, 18.7], [2.14, 1.83, 19.23], [4.84, 3.78, 19.77], [4.83, 1.25, 19.94], [2.17, 4.34, 20.47], [1.16, 2.52, 20.99], [3.87, 5.05, 21.32], [2.86, 1.8, 21.85], [0.2, 3.78, 22.36], [0.18, 1.25, 22.57], [2.89, 4.34, 23.08], [3.86, 2.52, 23.63], [1.18, 5.03, 23.94], [2.17, 1.8, 24.49], [4.87, 3.78, 24.98], [4.88, 1.24, 25.27], [2.21, 4.28, 25.69], [1.21, 2.52, 26.27], [3.86, 5.04, 26.58], [2.87, 1.75, 27.1], [0.12, 3.74, 27.56], [0.22, 3.21, 49.06], [2.62, 1.21, 49.06], [3.94, 4.75, 48.42], [1.42, 2.21, 48.05], [0.3, 0.68, 47.47], [2.55, 3.73, 47.48], [2.53, 1.2, 46.34], [0.34, 3.2, 46.34], [1.43, 4.73, 45.81], [3.95, 2.2, 45.2], [2.76, 3.92, 44.75], [0.11, 0.49, 44.74], [0.11, 3.01, 43.53], [2.76, 1.4, 43.52], [3.95, 4.74, 43.11], [1.43, 2.2, 42.44], [0.35, 0.63, 41.95], [2.51, 3.78, 41.96], [2.51, 1.25, 40.8], [0.36, 3.16, 40.8], [1.43, 4.73, 40.31], [3.95, 2.2, 39.64], [2.77, 3.93, 39.23], [0.11, 0.48, 39.22], [0.11, 3.01, 37.98], [2.76, 1.4, 37.98], [3.95, 4.74, 37.56], [1.43, 2.2, 36.9], [0.35, 0.63, 36.41], [2.51, 3.78, 36.41], [2.51, 1.25, 35.25], [0.36, 3.16, 35.25], [1.43, 4.73, 34.77], [3.95, 2.2, 34.1], [2.77, 3.93, 33.68], [0.11, 0.48, 33.68], [0.11, 3.04, 32.56], [2.77, 1.4, 32.44], [4.02, 4.71, 31.98], [1.47, 2.31, 31.44], [0.18, 0.9, 30.78], [2.45, 3.88, 30.88], [2.31, 1.44, 29.75], [0.11, 3.56, 30.05], [1.15, 4.94, 29.19], [3.8, 2.53, 28.85], [2.7, 4.26, 28.3], [0.2, 1.13, 28.0]], "largest_force_eV_per_A": 0.01}, "notes_on_the_results": {"warnings": ["HfZrO₄'s bare levels, and so the dipole, are those of its partly filled plane, and may be far from a real surface's. So may the line-up, where the crystals hardly bond."]}, "run_times": ["structure search with the learned potential PET-MAD and D3 (96 atoms): 228 s on 16 vCPUs (AMD EPYC).", "r²SCAN+rVV10 potentials and edges of a bulk crystal in our DFT code, 2 runs (12 atoms): 5 to 9 s each on 16 vCPUs (AMD EPYC).", "HSE06 band edges of a bulk crystal in our DFT code, 2 runs (12 atoms): 7 to 15 s each on 16 vCPUs (AMD EPYC, Intel Xeon).", "r²SCAN+rVV10 relaxation of a slab in our DFT code, 5 runs (48 to 96 atoms): 36 to 334 s each on 16 vCPUs (AMD EPYC).", "r²SCAN+rVV10 single point of a slab in our DFT code, 5 runs (48 to 96 atoms): 16 to 103 s each on 16 vCPUs (AMD EPYC)."]}